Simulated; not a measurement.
{"material": "P-3m1 Pr₂O₂Se(01-11) on I4₁/a CaZnF₄(101)", "family": "junctions of semiconductors and insulators", "design": {"substrate": "CaZnF4", "film": "Pr2O2Se", "fit": 1}, "method": "One abrupt interface between two stoichiometric slabs in vacuum, at 0 K, with the film strained to the substrate. Indices are on the axes of each space group's standard setting. Each crystal was relaxed beforehand in r²SCAN+rVV10 in VASP. The learned potential PET-MAD ranked its faces and endings, and with D3 chose the arrangement, and but for magnetic metals and some other magnets set the film's thinning and inner displacements and each slab's far face, which DFT holds as they are. r²SCAN+rVV10 in our DFT code (PAW, 480 eV, dipole correction) relaxed up to 6 Å on each side of the interface, and the same atoms of each slab alone, for up to three pairs of endings. The values are those of the pair with the highest work of separation less the cost of its two cuts, which is the potential's less what the bare slabs gain in DFT. Band edges are those of the unstrained bulk crystals in HSE06, plus any spin–orbit shift from r²SCAN in VASP, lined up by the atoms' potentials in each slab's middle, and followed to the interface along any field there.", "check_against_measurements": {"summary": "The valence offsets were compared with published measurements on 103 pairs, whatever face was measured, and the conduction offsets on 40, many of them derived from measured gaps. They were 0.91 and 0.93 eV off (root mean square). Half of the valence offsets were within 0.38 eV, but 19 missed by over 1 eV, and the worst by 3.9 eV. Sorted afterwards, those with a face that is said to be made neutral by a partly filled plane, or with a warning of a field, did no better than predicting no change, and those with a gap of over 6 eV were about 1.2 eV off. The work and the dipole are unchecked. About a fifth of the library was added after this comparison: most of its magnets, ordered alloys and semimetals, every crystal of over 24 atoms, and those with Pr, Nd or a noble gas.", "properties": {"valence offset": {"bar": "missed, with a mean error in a change of 0.92 eV, against a bar of 0.35 and 1.76 for predicting no change", "least_change_taken_as_resolved": "0.95 eV"}, "conduction offset": {"bar": "missed, with a mean error in a change of 0.70 eV, against a bar of 0.35 and 1.42 for predicting no change", "least_change_taken_as_resolved": "0.95 eV"}}}, "known_limit": "Our DFT code often warns that a k-mesh, which is shifted off Γ, lacks the crystal's symmetry. For 107 bulk crystals with that warning, the HSE06 gaps were within 0.1 eV of VASP's. Its effect on the slabs is untested.", "warnings": ["The 4f electrons of Pr are held in the core, as for a trivalent atom, by pslibrary's PAW files with an added f projector that was set by agreement with VASP.", "In real Pr₂O₂Se, 4f levels can lie inside this gap, which may then be narrower, and neither code has them.", "Nothing tests how far the two crystals would react in time, or whether this interface could be grown. Other faces, endings or oxygen contents can give very different values."], "caution": "Some of these results are doubtful; see the notes after them.", "substrate": {"formula": "CaZnF4", "space_group": "I4_1/a", "lattice_lengths_A": [5.239, 5.239, 10.921], "face": "(101)", "cells_in_the_ending": 1, "outer_planes_before_relaxing": "F, Zn at 0.4 Å, F at 0.9 Å, F at 1.2 Å", "on_the_relaxed_bare_face": "each element's outermost atom lies at a depth of 0.0 Å for F, 0.8 Å for Zn and 1.4 Å for Ca", "hse06_gap_eV": 7.82, "r2scan_rvv10_gap_without_spin_orbit_coupling_eV": 6.02, "spin_orbit_coupling_included": true, "bare_ionisation_energy_eV": 10.13, "bare_electron_affinity_eV": 2.31}, "film": {"formula": "Pr2O2Se", "space_group": "P-3m1", "lattice_lengths_A": [4.028, 4.028, 7.082], "face": "(01-11)", "cells_in_the_ending": 1, "outer_planes_before_relaxing": "O, Pr₂Se at 0.9 Å, O at 1.8 Å", "on_the_relaxed_bare_face": "each element's outermost atom lies at a depth of 0.0 Å for O, 0.5 Å for Se and 0.6 Å for Pr", "note": "The lattice lengths are the unstrained crystal's, and the bare levels the strained film's.", "hse06_gap_eV": 3.0, "r2scan_rvv10_gap_without_spin_orbit_coupling_eV": 2.47, "spin_orbit_coupling_included": true, "bare_ionisation_energy_eV": 5.21, "bare_electron_affinity_eV": 2.21}, "fit": "3 cells of Pr₂O₂Se(01-11) on 3 of CaZnF₄(101), with [1-101] along [1-3-1], in 95.2 Å² and 234 atoms; the film is strained by +0.2% and −0.4% in the plane and +0.2% along its normal", "values": {"valence_offset_eV": 4.55, "conduction_offset_eV": -0.27, "work_of_separation_J_per_m2": 1.0, "shortest_distance_across_A": 1.89, "interface_dipole_eV": -0.37, "alignment": "straddling (type I), with the lower conduction edge in Pr₂O₂Se and the higher valence edge in Pr₂O₂Se"}, "standard_errors": {}, "definitions": {"valence_offset_eV": "The film's valence edge less the substrate's.", "conduction_offset_eV": "The film's conduction edge less the substrate's.", "work_of_separation_J_per_m2": "The energy to part the interface into two relaxed slabs, with the film still strained.", "shortest_distance_across_A": "The shortest distance between an atom of the substrate and one of the film.", "interface_dipole_eV": "How far joining raises the film's levels against the substrate's, from where a common vacuum level puts them."}, "search": ["the learned potential PET-MAD, with D3's dispersion, relaxed 64 placings of 2 pairs of endings, and has a work of separation of 1.09 J/m² for this one", "CaZnF₄ ends, before relaxing and in one cell of its face, in F, Zn at 0.4 Å, F at 0.9 Å, F at 1.2 Å", "Pr₂O₂Se ends, before relaxing and in one cell of its face, in O, Pr₂Se at 0.9 Å, O at 1.8 Å", "the potential has no spin, and was given La in place of Pr"], "other_endings": ["in the same DFT with CaZnF₄ ending in CaF, F at 0.5 Å, F at 0.8 Å, Zn at 1.3 Å, which ranks 0.34 J/m² behind: valence offset +4.96 eV, conduction offset +0.14 eV, dipole +1.63 eV and work of separation 0.73 J/m², with a bare ionisation energy of 8.54 eV for CaZnF₄ and O–Zn nearest across (its joined cell's furthest atom, of F, moved 1.74 Å; less sure, for a rearranged joined cell and the start of a reaction or of mixing)"], "bonding": "shortest distance across 1.89 Å (O–Zn, the film's atom first); contacts within 1.17 times their covalent radii and 0.7 Å of both atoms' shortest: O–Zn 1.1 per nm² at 1.89 Å, O–Ca 1.1 per nm² at 2.33 Å, Se–Zn 2.1 per nm² at 2.37–2.42 Å, Pr–F 8.4 per nm² at 2.46–2.76 Å", "structure": {"cell_A": [[7.859, 6.056, 0.0], [-7.859, 6.056, 0.0], [0.0, 0.0, 50.4]], "symbols": "F Zn F F Ca F F Ca F F Zn F F Zn F F Ca F F Ca F F Zn F F Zn F F Ca F F Ca F F Zn F F Zn F F Ca F F Ca F F Zn F F Zn F F Ca F F Ca F F Zn F F Zn F F Ca F F Ca F F Zn F F Zn F F Ca F F Ca F F Zn F F Zn F F Ca F F Ca F F Zn F F Zn F F Ca F F Ca F F Zn F F Zn F F Ca F F Ca F F Zn F F Zn F F Ca F F Ca F F Zn F F Zn F F Ca F F Ca F F Zn F O Pr Se Pr O O Pr Se Pr O O Pr Se Pr O O Pr Se Pr O O Pr Se Pr O O Pr Se Pr O O Pr Se Pr O O Pr Se Pr O O Pr Se Pr O O Pr Se Pr O O Pr Se Pr O O Pr Se Pr O O Pr Se Pr O O Pr Se Pr O O Pr Se Pr O O Pr Se Pr O O Pr Se Pr O O Pr Se Pr O", "substrate_atoms": 144, "positions_from_the_learned_potential_A": [[-1.85, 6.35, 6.82], [2.41, 7.75, 7.62], [1.07, 9.29, 7.67], [3.54, 9.33, 7.89], [-5.75, 5.13, 8.22], [0.83, 6.88, 8.35], [-1.77, 6.92, 9.38], [-0.24, 8.72, 9.47], [-4.11, 4.82, 10.05], [1.17, 10.41, 10.27], [2.35, 6.12, 10.81], [1.16, 7.67, 11.01], [-1.37, 8.72, 11.47], [2.53, 10.09, 11.72], [-1.66, 6.13, 12.3], [-4.28, 5.47, 12.61], [0.0, 7.58, 13.01], [1.27, 9.55, 13.12], [-3.89, 3.14, 14.08], [0.0, 11.17, 14.19], [1.66, 7.23, 14.59], [-0.95, 6.57, 14.91], [2.62, 8.71, 15.37], [1.27, 10.03, 15.8], [-3.89, 4.94, 16.13], [0.0, 6.25, 16.55], [3.57, 8.4, 17.02], [0.95, 7.74, 17.34], [0.0, 9.85, 17.74], [-6.59, 5.76, 17.85], [-3.89, 5.41, 18.8], [2.62, 7.38, 18.92], [1.66, 9.5, 19.31], [-0.95, 8.83, 19.63], [-5.37, 5.03, 19.94], [-1.34, 6.33, 20.64], [1.29, 7.16, 20.8], [-0.27, 8.21, 21.34], [-4.32, 4.59, 21.55], [0.51, 9.95, 21.87], [-2.94, 6.02, 22.72], [-1.75, 7.98, 22.64], [0.95, 7.71, 23.2], [2.34, 9.59, 23.11], [-6.11, 5.64, 23.46], [-3.68, 4.46, 24.29], [0.55, 6.98, 24.93], [-1.19, 8.04, 25.31], [-7.09, 6.35, 6.82], [-2.82, 7.75, 7.62], [3.69, 3.23, 7.67], [-1.7, 9.33, 7.89], [4.73, 5.13, 8.22], [-4.41, 6.88, 8.35], [0.85, 0.86, 9.38], [2.38, 2.66, 9.47], [-1.5, 10.87, 10.05], [3.79, 4.35, 10.27], [-2.89, 6.12, 10.81], [-4.08, 7.67, 11.01], [1.25, 2.66, 11.47], [5.15, 4.04, 11.72], [-6.9, 6.13, 12.3], [6.19, 5.47, 12.61], [-5.24, 7.58, 13.01], [3.89, 3.5, 13.12], [-1.27, 9.2, 14.08], [2.62, 5.12, 14.19], [-3.57, 7.23, 14.59], [-6.19, 6.57, 14.91], [-2.62, 8.71, 15.37], [3.89, 3.97, 15.8], [-1.27, 10.99, 16.13], [-5.24, 6.25, 16.55], [-1.66, 8.4, 17.02], [-4.28, 7.74, 17.34], [2.62, 3.79, 17.74], [3.89, 5.76, 17.85], [6.59, 5.41, 18.8], [-2.62, 7.38, 18.92], [4.28, 3.44, 19.31], [1.66, 2.78, 19.63], [5.24, 4.93, 20.04], [-6.66, 6.29, 20.59], [-3.96, 7.23, 21.03], [2.51, 2.47, 21.3], [5.83, 4.76, 21.9], [3.37, 3.77, 22.44], [7.62, 6.03, 22.43], [1.2, 1.99, 22.67], [-4.22, 7.61, 24.43], [-2.64, 9.68, 23.86], [4.24, 5.79, 24.15], [-0.82, 10.86, 24.57], [-6.01, 6.92, 24.86], [0.18, 1.89, 25.02], [3.39, 6.35, 6.82], [-0.2, 1.7, 7.62], [-1.55, 3.23, 7.67], [0.92, 3.27, 7.89], [-0.51, 5.13, 8.22], [6.07, 6.88, 8.35], [3.47, 6.92, 9.38], [-2.86, 2.66, 9.47], [1.12, 4.82, 10.05], [-1.45, 4.35, 10.27], [7.58, 6.12, 10.81], [-1.46, 1.61, 11.01], [3.87, 8.72, 11.47], [-0.09, 4.04, 11.72], [3.57, 6.13, 12.3], [0.95, 5.47, 12.61], [5.24, 7.58, 13.01], [-1.35, 3.5, 13.12], [1.35, 3.14, 14.08], [-2.62, 5.12, 14.19], [-0.95, 1.17, 14.59], [4.28, 6.57, 14.91], [0.0, 2.66, 15.37], [-1.35, 3.97, 15.8], [1.35, 4.94, 16.13], [5.24, 6.25, 16.55], [0.95, 2.34, 17.02], [-1.66, 1.68, 17.34], [-2.62, 3.79, 17.74], [-1.35, 5.76, 17.85], [1.35, 5.41, 18.8], [0.0, 1.33, 18.92], [-0.95, 3.44, 19.31], [-3.57, 2.78, 19.63], [-0.06, 5.03, 20.01], [3.76, 6.08, 20.48], [-1.37, 1.15, 20.75], [-2.5, 2.65, 21.2], [0.9, 4.57, 21.67], [-1.71, 4.16, 22.15], [2.6, 5.98, 22.37], [3.88, 8.0, 22.4], [-1.5, 1.84, 23.19], [0.04, 3.71, 23.61], [-0.9, 5.44, 24.84], [1.57, 5.36, 24.27], [4.81, 7.7, 24.29], [2.95, 8.31, 24.78], [-1.72, 3.76, 43.58], [-0.65, 1.74, 43.02], [1.76, 7.79, 43.07], [-3.79, 3.76, 42.63], [5.09, 7.79, 41.85], [-0.13, 1.74, 40.66], [0.94, 3.75, 39.89], [-4.6, 3.75, 39.7], [5.6, 7.79, 39.53], [-1.19, 3.75, 38.78], [1.41, 3.76, 37.47], [2.48, 9.8, 36.69], [4.81, 7.79, 36.55], [-0.73, 3.77, 36.42], [0.35, 1.73, 35.64], [2.94, 9.82, 34.33], [4.02, 7.78, 33.55], [-1.52, 3.76, 33.41], [0.81, 1.75, 33.28], [1.88, 7.79, 32.5], [4.44, 7.78, 31.18], [-2.36, 3.72, 30.38], [0.01, 1.71, 30.28], [2.32, 7.78, 30.09], [-4.49, 3.71, 29.28], [-1.85, 3.64, 28.07], [-0.73, 1.72, 27.31], [-6.29, 5.75, 26.93], [-3.95, 3.74, 26.78], [5.12, 7.78, 26.17], [-1.72, 7.79, 43.58], [-0.65, 5.77, 43.02], [-6.1, 5.77, 43.07], [-3.79, 7.8, 42.63], [-2.77, 5.77, 41.85], [-0.13, 5.77, 40.66], [0.94, 7.79, 39.89], [-4.6, 7.79, 39.7], [-2.26, 5.78, 39.53], [-1.19, 7.79, 38.78], [1.41, 7.8, 37.47], [-5.38, 7.78, 36.69], [-3.05, 5.77, 36.55], [-0.73, 7.81, 36.42], [0.35, 5.77, 35.64], [-4.91, 7.8, 34.33], [-3.84, 5.76, 33.55], [-1.52, 7.79, 33.41], [0.81, 5.79, 33.28], [-5.98, 5.77, 32.5], [-3.4, 5.74, 31.19], [-2.32, 7.83, 30.43], [-0.03, 5.77, 30.31], [-5.5, 5.75, 30.09], [-4.48, 7.8, 29.41], [-1.86, 7.97, 28.15], [-0.94, 5.76, 27.38], [1.52, 3.78, 27.11], [-3.92, 7.87, 27.04], [-3.08, 5.79, 26.85], [6.14, 5.78, 43.58], [-0.65, 9.81, 43.02], [1.76, 3.76, 43.07], [4.07, 5.78, 42.63], [-2.77, 9.81, 41.85], [-0.13, 9.81, 40.66], [-6.92, 5.77, 39.89], [3.26, 5.77, 39.7], [-2.26, 9.81, 39.53], [6.67, 5.77, 38.78], [-6.45, 5.78, 37.47], [2.48, 5.76, 36.69], [4.81, 3.76, 36.55], [7.13, 5.79, 36.42], [0.35, 9.81, 35.64], [2.94, 5.78, 34.33], [4.02, 3.74, 33.55], [6.34, 5.77, 33.41], [0.81, 9.83, 33.28], [1.88, 3.75, 32.5], [4.46, 3.79, 31.19], [5.53, 5.76, 30.34], [0.03, 9.84, 30.21], [2.32, 3.78, 30.08], [3.4, 5.79, 29.28], [5.99, 5.75, 27.99], [-0.85, 9.84, 26.99], [1.4, 7.71, 27.09], [3.85, 5.77, 26.82], [4.83, 3.81, 26.21]], "relaxed_positions_A": [[-1.85, 6.35, 6.82], [2.41, 7.75, 7.62], [1.07, 9.29, 7.67], [3.54, 9.33, 7.89], [-5.75, 5.13, 8.22], [0.83, 6.88, 8.35], [-1.77, 6.92, 9.38], [-0.24, 8.72, 9.47], [-4.11, 4.82, 10.05], [1.17, 10.41, 10.27], [2.35, 6.12, 10.81], [1.16, 7.67, 11.01], [-1.37, 8.72, 11.47], [2.53, 10.09, 11.72], [-1.66, 6.13, 12.3], [-4.28, 5.47, 12.61], [0.0, 7.58, 13.01], [1.27, 9.55, 13.12], [-3.89, 3.14, 14.08], [0.0, 11.17, 14.19], [1.66, 7.23, 14.59], [-0.95, 6.57, 14.91], [2.62, 8.71, 15.37], [1.27, 10.03, 15.8], [-3.89, 4.94, 16.13], [0.0, 6.25, 16.55], [3.57, 8.4, 17.02], [0.95, 7.74, 17.34], [0.0, 9.85, 17.74], [-6.59, 5.76, 17.85], [-3.89, 5.41, 18.8], [2.62, 7.38, 18.92], [1.66, 9.5, 19.31], [-0.95, 8.83, 19.63], [-5.34, 5.0, 20.0], [-1.33, 6.34, 20.58], [1.29, 7.14, 20.75], [-0.25, 8.22, 21.36], [-4.28, 4.56, 21.57], [0.56, 9.97, 21.84], [-2.93, 6.01, 22.82], [-1.77, 7.97, 22.59], [0.96, 7.71, 23.15], [2.34, 9.6, 23.15], [-6.04, 5.69, 23.4], [-3.64, 4.36, 24.26], [0.59, 7.0, 24.91], [-1.1, 8.12, 25.21], [-7.09, 6.35, 6.82], [-2.82, 7.75, 7.62], [3.69, 3.23, 7.67], [-1.7, 9.33, 7.89], [4.73, 5.13, 8.22], [-4.41, 6.88, 8.35], [0.85, 0.86, 9.38], [2.38, 2.66, 9.47], [-1.5, 10.87, 10.05], [3.79, 4.35, 10.27], [-2.89, 6.12, 10.81], [-4.08, 7.67, 11.01], [1.25, 2.66, 11.47], [5.15, 4.04, 11.72], [-6.9, 6.13, 12.3], [6.19, 5.47, 12.61], [-5.24, 7.58, 13.01], [3.89, 3.5, 13.12], [-1.27, 9.2, 14.08], [2.62, 5.12, 14.19], [-3.57, 7.23, 14.59], [-6.19, 6.57, 14.91], [-2.62, 8.71, 15.37], [3.89, 3.97, 15.8], [-1.27, 10.99, 16.13], [-5.24, 6.25, 16.55], [-1.66, 8.4, 17.02], [-4.28, 7.74, 17.34], [2.62, 3.79, 17.74], [3.89, 5.76, 17.85], [6.59, 5.41, 18.8], [-2.62, 7.38, 18.92], [4.28, 3.44, 19.31], [1.66, 2.78, 19.63], [5.27, 4.92, 20.08], [-6.66, 6.27, 20.56], [-3.97, 7.2, 21.01], [2.52, 2.46, 21.31], [5.87, 4.75, 21.9], [3.42, 3.77, 22.39], [7.63, 6.05, 22.46], [1.16, 2.01, 22.62], [-4.21, 7.58, 24.42], [-2.62, 9.67, 23.89], [4.25, 5.79, 24.12], [-0.79, 10.9, 24.51], [-6.02, 6.89, 24.88], [0.14, 1.82, 24.98], [3.39, 6.35, 6.82], [-0.2, 1.7, 7.62], [-1.55, 3.23, 7.67], [0.92, 3.27, 7.89], [-0.51, 5.13, 8.22], [6.07, 6.88, 8.35], [3.47, 6.92, 9.38], [-2.86, 2.66, 9.47], [1.12, 4.82, 10.05], [-1.45, 4.35, 10.27], [7.58, 6.12, 10.81], [-1.46, 1.61, 11.01], [3.87, 8.72, 11.47], [-0.09, 4.04, 11.72], [3.57, 6.13, 12.3], [0.95, 5.47, 12.61], [5.24, 7.58, 13.01], [-1.35, 3.5, 13.12], [1.35, 3.14, 14.08], [-2.62, 5.12, 14.19], [-0.95, 1.17, 14.59], [4.28, 6.57, 14.91], [0.0, 2.66, 15.37], [-1.35, 3.97, 15.8], [1.35, 4.94, 16.13], [5.24, 6.25, 16.55], [0.95, 2.34, 17.02], [-1.66, 1.68, 17.34], [-2.62, 3.79, 17.74], [-1.35, 5.76, 17.85], [1.35, 5.41, 18.8], [0.0, 1.33, 18.92], [-0.95, 3.44, 19.31], [-3.57, 2.78, 19.63], [-0.04, 5.01, 20.06], [3.77, 6.07, 20.45], [-1.37, 1.15, 20.73], [-2.51, 2.65, 21.24], [0.94, 4.56, 21.67], [-1.66, 4.2, 22.11], [2.63, 5.98, 22.36], [3.84, 8.01, 22.37], [-1.55, 1.87, 23.15], [0.04, 3.72, 23.63], [-0.91, 5.48, 24.79], [1.57, 5.36, 24.21], [4.79, 7.7, 24.3], [2.94, 8.27, 24.77], [-1.74, 3.73, 43.49], [-0.67, 1.71, 42.93], [1.74, 7.77, 42.99], [-3.81, 3.73, 42.55], [5.07, 7.77, 41.76], [-0.15, 1.71, 40.57], [0.92, 3.73, 39.8], [-4.62, 3.73, 39.62], [5.58, 7.77, 39.45], [-1.21, 3.73, 38.69], [1.39, 3.74, 37.39], [2.46, 9.78, 36.61], [4.79, 7.77, 36.47], [-0.75, 3.75, 36.33], [0.33, 1.71, 35.55], [2.92, 9.79, 34.25], [4.0, 7.76, 33.47], [-1.54, 3.73, 33.33], [0.79, 1.73, 33.19], [1.86, 7.76, 32.42], [4.46, 7.75, 31.11], [-2.36, 3.69, 30.34], [0.01, 1.69, 30.2], [2.33, 7.75, 30.05], [-4.49, 3.69, 29.22], [-1.83, 3.62, 28.02], [-0.72, 1.69, 27.28], [-6.29, 5.7, 26.91], [-3.94, 3.7, 26.81], [5.1, 7.75, 26.16], [-1.74, 7.77, 43.49], [-0.67, 5.75, 42.93], [-6.12, 5.75, 42.99], [-3.81, 7.77, 42.55], [-2.79, 5.75, 41.76], [-0.15, 5.75, 40.57], [0.92, 7.76, 39.8], [-4.62, 7.77, 39.62], [-2.28, 5.75, 39.45], [-1.21, 7.76, 38.69], [1.39, 7.78, 37.39], [-5.4, 7.76, 36.61], [-3.07, 5.75, 36.47], [-0.75, 7.78, 36.33], [0.33, 5.74, 35.55], [-4.93, 7.78, 34.25], [-3.86, 5.74, 33.47], [-1.54, 7.77, 33.33], [0.79, 5.77, 33.19], [-6.0, 5.74, 32.42], [-3.39, 5.72, 31.11], [-2.32, 7.8, 30.38], [-0.03, 5.74, 30.22], [-5.49, 5.73, 30.05], [-4.48, 7.78, 29.34], [-1.82, 7.91, 28.09], [-0.92, 5.73, 27.34], [1.53, 3.74, 27.02], [-3.91, 7.84, 27.02], [-3.06, 5.77, 26.72], [6.12, 5.75, 43.49], [-0.67, 9.79, 42.93], [1.74, 3.73, 42.99], [4.05, 5.75, 42.55], [-2.79, 9.79, 41.76], [-0.15, 9.79, 40.57], [-6.94, 5.75, 39.8], [3.24, 5.75, 39.62], [-2.28, 9.79, 39.45], [6.65, 5.74, 38.69], [-6.47, 5.76, 37.39], [2.46, 5.74, 36.61], [4.79, 3.73, 36.47], [7.11, 5.77, 36.33], [0.33, 9.78, 35.55], [2.92, 5.76, 34.25], [4.0, 3.72, 33.47], [6.32, 5.75, 33.33], [0.79, 9.8, 33.19], [1.86, 3.73, 32.42], [4.47, 3.76, 31.12], [5.54, 5.73, 30.31], [0.03, 9.81, 30.13], [2.32, 3.75, 30.04], [3.4, 5.76, 29.23], [6.02, 5.73, 27.96], [-0.84, 9.8, 27.01], [1.42, 7.68, 27.08], [3.89, 5.74, 26.85], [4.85, 3.78, 26.18]], "largest_force_eV_per_A": 0.072}, "notes_on_the_results": {"warnings": ["The joined cell has rearranged, moving an atom of F in CaZnF₄ by 1.3 Å, and another search could end elsewhere."]}, "run_times": ["structure search with the learned potential PET-MAD and D3 (234 atoms): 843 s on 16 vCPUs (AMD EPYC).", "r²SCAN+rVV10 potentials and edges of a bulk crystal in our DFT code, 2 runs (5 to 12 atoms): 7 to 9 s each on 16 vCPUs (AMD EPYC).", "HSE06 band edges of a bulk crystal in our DFT code (12 atoms): 11 s on 16 vCPUs (AMD EPYC).", "HSE06 band edges of a bulk crystal in our DFT code (5 atoms): 22 s on 16 vCPUs (AMD EPYC).", "r²SCAN+rVV10 relaxation of a slab in our DFT code, 5 runs (90 to 234 atoms): 108 to 1,472 s each on 16 vCPUs (Intel Xeon).", "r²SCAN+rVV10 single point of a slab in our DFT code, 5 runs (90 to 234 atoms): 36 to 667 s each on 16 vCPUs (Intel Xeon)."]}